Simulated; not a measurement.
{"title": "Ordered monolayers of R–NH₂ (R = 1H,1H,2H,2H-perfluorodecyl) on bare wurtzite ZnO(10-10)", "method": "Plane-wave PAW DFT in VASP 6.6.1, at 0 K with no vibrations. rev-vdW-DF2 relaxed the structures, and r²SCAN+rVV10, optB88-vdW and BEEF-vdW are single points on those. The three vdW-DFs use VASP's recommended PAW datasets at 500 eV, and r²SCAN+rVV10 harder ones at 600 eV. The single points have real-space projectors, a dipole correction and on a metal a finer mesh of k-points than the relaxations. Smearing is Gaussian, of 0.15 eV on a metal and otherwise 0.03, and energies are extrapolated to none. At each density, rigid molecules with extended chains were packed from random starts, the learned potential PET-MAD-S with D3 relaxed and varied the best of those, and DFT relaxed the lowest few. The free molecule is the lowest of up to four conformers, with its chain extended. A second search on the potential began from the lowest arrangements of the heads and their protons that it had found with ethyl tails.", "known_errors": "This kind of calculation missed our marks against measured monolayers, each of which was compared at its measured density, or else at the one with the lowest energy per molecule. For 33 layers the change of work function was off by 0.5 to 0.6 eV (69 to 87%, by the functional), mostly too negative, which is about as poor as guessing one value. Only 8 of those were measured from a clean face, and there rev-vdW-DF2 was off by 0.4 eV (56%). The tilts of 22 were off by 23° (109%), mostly too large. The thicknesses of 13 were off by 18%, and the densities of 18 by 19%, both mostly too small. The energies are unchecked. A second, harder search of 55 random layers found a packing over 0.1 eV lower for 3 of them, by up to 0.3 eV (16%). It moved their changes of work function, which depend strongly on the packing, by about 0.14 eV (12%) on average, and by up to 1.6 eV. Finer k-points moved 16 layers' energies by at most 0.02 eV (0.3% on average). The layer is a perfect crystal with at most three molecules in its cell, on a flat face. So small a cell can space the heads unevenly, which overstates a layer's crowding. A real layer has disordered chains, domains and pinholes, and may rebuild the face, as thiolates do on Cu, Ag and Au by binding adatoms. The search started from the stated form of the head, with acidic protons free to move, so another form may be lower. No barrier to forming the layer, or to its falling apart, was calculated. The energies leave out the entropy that a gas loses on binding, and any solvent, so they don't by themselves say which density forms. ", "face": {"name": "bare wurtzite ZnO(10-10)", "made": "The slab was cut from the bulk crystal, with 4 bilayers, of which the lowest 2 are held. Its back is bare and relaxed. It keeps the lattice constants of r²SCAN+rVV10, and was relaxed again in each layer's own cell."}, "molecule": {"formula": "C₁₀H₆F₁₇N", "smiles": "NCCC(F)(F)C(F)(F)C(F)(F)C(F)(F)C(F)(F)C(F)(F)C(F)(F)C(F)(F)F", "R": "1H,1H,2H,2H-perfluorodecyl"}, "equation": "R–NH₂ → RNH₂*", "notation": "* marks what is on the face, and a negative energy is downhill from the clean face and the gas. A tilt is from the face's normal, and the thickness runs from the clean face's highest atom to each molecule's highest, both other than H, and is averaged over the cell's molecules. The change of work function is that of the vacuum level over the face, against that under the slab. It leaves out band bending.", "layers": [{"molecules_per_nm²": 2.98, "area_per_molecule_Å²": 33.5, "molecules_in_the_cell": 1, "k_points": "3×3", "energy_of_the_equation_per_molecule_eV": {"rev-vdW-DF2": -2.15, "r²SCAN+rVV10": -2.39, "optB88-vdW": -2.71, "BEEF-vdW": -2.08}, "energy_per_area_in_rev-vdW-DF2_eV_per_nm²": -6.4, "change_of_work_function_eV": {"rev-vdW-DF2": -0.8, "r²SCAN+rVV10": -0.77, "optB88-vdW": -0.81, "BEEF-vdW": -0.76}, "tilt_of_each_tail_degrees": [43], "thickness_Å": 11.8, "gauche_bonds_within_the_cell's_tails": 0, "each_molecule's_bonds_to_the_face_Å": ["N–Zn 2.07"], "packings_relaxed_with_the_potential": 238, "DFT's_other_packings_above_it_eV_per_molecule": [0.03, 0.06]}, {"molecules_per_nm²": 2.39, "area_per_molecule_Å²": 41.9, "molecules_in_the_cell": 2, "k_points": "2×2", "energy_of_the_equation_per_molecule_eV": {"rev-vdW-DF2": -2.19, "r²SCAN+rVV10": -2.48, "optB88-vdW": -2.7, "BEEF-vdW": -2.01}, "energy_per_area_in_rev-vdW-DF2_eV_per_nm²": -5.2, "change_of_work_function_eV": {"rev-vdW-DF2": -1.17, "r²SCAN+rVV10": -1.15, "optB88-vdW": -1.18, "BEEF-vdW": -1.13}, "tilt_of_each_tail_degrees": [52, 54], "thickness_Å": 10.3, "gauche_bonds_within_the_cell's_tails": 0, "each_molecule's_bonds_to_the_face_Å": ["N–Zn 2.06", "N–Zn 2.06"], "packings_relaxed_with_the_potential": 239, "DFT's_other_packings_above_it_eV_per_molecule": [0.03, 0.2]}, {"molecules_per_nm²": 1.99, "area_per_molecule_Å²": 50.3, "molecules_in_the_cell": 1, "k_points": "2×3", "energy_of_the_equation_per_molecule_eV": {"rev-vdW-DF2": -2.2, "r²SCAN+rVV10": -2.47, "optB88-vdW": -2.72, "BEEF-vdW": -2.02}, "energy_per_area_in_rev-vdW-DF2_eV_per_nm²": -4.4, "change_of_work_function_eV": {"rev-vdW-DF2": -1.16, "r²SCAN+rVV10": -1.14, "optB88-vdW": -1.17, "BEEF-vdW": -1.13}, "tilt_of_each_tail_degrees": [62], "thickness_Å": 8.9, "gauche_bonds_within_the_cell's_tails": 0, "each_molecule's_bonds_to_the_face_Å": ["N–Zn 2.07"], "packings_relaxed_with_the_potential": 240, "DFT's_other_packings_above_it_eV_per_molecule": [0.08, 0.15]}], "between_the_densities": {"molecules_per_nm²_with_the_lowest_energy_per_molecule": {"rev-vdW-DF2": 1.99, "r²SCAN+rVV10": 2.39, "optB88-vdW": 1.99, "BEEF-vdW": 2.98}, "one_density_is_within_0.05_eV_of_the_lowest_in_every_method": false, "energy_of_each_added_molecule_eV": {"from 1.99 to 2.39 per nm²": {"rev-vdW-DF2": -2.1, "r²SCAN+rVV10": -2.5, "optB88-vdW": -2.6, "BEEF-vdW": -2.0}, "from 2.39 to 2.98 per nm²": {"rev-vdW-DF2": -2.0, "r²SCAN+rVV10": -2.0, "optB88-vdW": -2.8, "BEEF-vdW": -2.4}}, "note": "An added molecule's energy is a small difference between two layers, which magnifies their errors several times."}, "structure_of_one_layer": {"molecules_per_nm²": 2.98, "cell_Å": [[-3.226, 5.196, 0.0], [-3.226, -5.196, 0.0], [0.0, 0.0, 42.0]], "atoms_Å": ["Zn -4.84 0.16 1.34 held", "O -1.61 1.97 1.00 held", "Zn -3.23 2.58 1.82 held", "O -3.23 4.54 1.96 held", "Zn -3.23 5.18 3.88 held", "O -3.22 1.94 3.77 held", "Zn -1.61 2.56 4.68 held", "O -4.84 -0.67 4.76 held", "Zn -4.83 -0.07 6.67", "O -1.61 1.95 6.60", "Zn -3.25 2.54 7.55", "O -3.23 4.53 7.61", "Zn -3.25 5.13 9.54", "O -3.28 1.92 9.47", "Zn -4.84 -2.51 10.04", "O -4.84 -0.68 10.46", "Zn -1.62 0.16 1.34 held", "O -4.84 1.97 1.00 held", "Zn -3.23 -2.62 1.82 held", "O -3.23 -0.66 1.96 held", "Zn -3.23 -0.02 3.88 held", "O -3.22 -3.26 3.77 held", "Zn -4.84 2.56 4.68 held", "O -1.61 -0.67 4.76 held", "Zn -1.61 -0.03 6.66", "O -4.84 1.92 6.57", "Zn -3.20 -2.64 7.54", "O -3.22 -0.66 7.62", "Zn -3.19 -0.07 9.56", "O -3.18 -3.26 9.46", "Zn -1.62 -2.53 10.51", "O -1.60 -0.63 10.51", "N -1.70 -3.76 12.16", "C -2.97 -3.80 12.92", "C -3.31 -5.18 13.49", "C -2.37 -5.64 14.58", "F -2.25 -4.66 15.55", "F -1.09 -5.85 14.09", "C -2.82 -6.97 15.27", "F -4.14 -6.86 15.60", "F -2.70 -7.97 14.32", "C -2.01 -7.40 16.55", "F -0.70 -7.55 16.19", "F -2.10 -6.40 17.47", "C -2.51 -8.73 17.23", "F -3.82 -8.57 17.58", "F -2.42 -9.74 16.31", "C -1.70 -9.14 18.51", "F -1.76 -8.11 19.41", "F -0.40 -9.34 18.15", "C -2.23 -10.44 19.23", "F -2.18 -11.47 18.33", "F -3.52 -10.24 19.60", "C -1.42 -10.85 20.50", "F -0.12 -11.09 20.15", "F -1.45 -9.84 21.41", "C -1.95 -12.14 21.23", "F -1.95 -13.20 20.39", "F -1.13 -12.41 22.26", "F -3.20 -11.95 21.70", "H -1.57 -4.69 11.66", "H -0.91 -3.66 12.80", "H -3.79 -3.54 12.24", "H -2.94 -3.03 13.71", "H -4.33 -5.15 13.92", "H -3.32 -5.92 12.68"]}, "run_times": ["rev-vdW-DF2 relaxation of a molecule in VASP, with the learned potential PET-MAD-S choosing the steps, 2 runs (34 atoms): 573 to 950 s each on 32 vCPUs (AMD EPYC, Intel Xeon).", "single points of a molecule in VASP, in rev-vdW-DF2, optB88-vdW, BEEF-vdW (34 atoms): 1,063 s on 32 vCPUs (AMD EPYC).", "single points of a molecule in VASP, in r²SCAN+rVV10 (34 atoms): 461 s on 32 vCPUs (AMD EPYC).", "search over packings with the learned potential PET-MAD-S and D3, 12 runs (42 to 82 atoms): 185 to 946 s each on 16 vCPUs (AMD EPYC, Intel Xeon).", "rev-vdW-DF2 relaxation in VASP, with the learned potential PET-MAD-S choosing the steps, 12 runs (66 to 148 atoms): 516 to 2,539 s each on 32 vCPUs (AMD EPYC, Intel Xeon).", "rev-vdW-DF2 relaxation in VASP, with the learned potential PET-MAD-S choosing the steps, 6 runs (32 to 48 atoms): 331 to 647 s each on 16 vCPUs (AMD EPYC).", "single points in VASP, in rev-vdW-DF2, optB88-vdW, BEEF-vdW, 4 runs (66 to 148 atoms): 489 to 4,370 s each on 32 vCPUs (AMD EPYC).", "single points in VASP, in r²SCAN+rVV10, 6 runs (32 to 148 atoms): 625 to 5,034 s each on 32 vCPUs (AMD EPYC, Intel Xeon).", "single points in VASP, in rev-vdW-DF2, with spin, 3 runs (66 to 148 atoms): 493 to 1,762 s each on 32 vCPUs (AMD EPYC, Intel Xeon).", "single points in VASP, in rev-vdW-DF2, optB88-vdW, BEEF-vdW, 2 runs (32 to 48 atoms): 1,223 to 1,798 s each on 16 vCPUs (AMD EPYC).", "search over packings with the learned potential PET-MAD-S and D3, 6 runs (100 to 148 atoms): 390 to 1,070 s each on 32 vCPUs (AMD EPYC, Intel Xeon)."]}